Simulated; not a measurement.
{"formula": "Ti13Se24", "space_group": "P-1", "property": "Bader charges", "method": {"name": "r²SCAN, with Bader's analysis of the density", "program": "our DFT code", "known_error": "In our tests on over 100 crystals, our DFT code's and VASP's mean charges of an element differed by 0.01 e in the median, and by about 0.3 e at most, in perchlorates, where our DFT code's match a calculation with all the electrons."}, "notes": ["Sites are numbered by element in the order of the structure's list, and are given only where an element's atoms differ by 0.05 e or more.", "A Bader charge is not an oxidation state: in a salt it's usually smaller, and in an alloy it also counts how the atoms share the space.", "Our own script averages the atoms' charges, and gives any maximum of the density on a bond between two like atoms of a non-metal or metalloid to those atoms.", "Electrons between the atoms, as in an electride, count as an atom's unless the density has a maximum there."], "structure": {"cell": {"a": 9.431, "b": 9.448, "c": 10.723, "alpha": 67.78, "beta": 67.7, "gamma": 82.03}, "sites": [["Ti", "1a", 0, 0, 0], ["Ti", "1c", 0, 0.5, 0], ["Ti", "1d", 0.5, 0, 0], ["Ti", "2i", 0.0044, 0.4995, 0.66], ["Ti", "2i", 0.2435, 0.2604, 0.1683], ["Ti", "2i", 0.2445, 0.2422, 0.8373], ["Ti", "2i", 0.248, 0.2547, 0.4971], ["Ti", "2i", 0.4897, 0.0068, 0.3319], ["Se", "2i", 0.0423, 0.7023, 0.7509], ["Se", "2i", 0.043, 0.7065, 0.4175], ["Se", "2i", 0.0493, 0.7089, 0.0809], ["Se", "2i", 0.2057, 0.0368, 0.0898], ["Se", "2i", 0.2064, 0.0357, 0.7496], ["Se", "2i", 0.2069, 0.0461, 0.415], ["Se", "2i", 0.2883, 0.4531, 0.9172], ["Se", "2i", 0.2888, 0.4586, 0.2521], ["Se", "2i", 0.2897, 0.4527, 0.5876], ["Se", "2i", 0.4661, 0.7957, 0.5774], ["Se", "2i", 0.465, 0.7954, 0.2471], ["Se", "2i", 0.4654, 0.7932, 0.9155]], "relaxed_in": "r²SCAN", "starting_structure": "a guess, made by putting other elements into another crystal's structure, and relaxing or resizing it with learned potentials"}, "values": {"mean_charges_e": {"Ti": 1.68, "Se": -0.91}, "charges_of_unlike_sites_e": {"Ti1": 1.57, "Ti2": 1.69, "Ti3": 1.7, "Ti4": 1.69, "Ti5": 1.69, "Ti6": 1.65, "Ti7": 1.7, "Ti8": 1.7, "Se1": -0.88, "Se2": -0.88, "Se3": -1.01, "Se4": -1.0, "Se5": -1.0, "Se6": -0.87, "Se7": -0.88, "Se8": -0.86, "Se9": -0.87, "Se10": -0.88, "Se11": -0.88, "Se12": -0.89}, "mean_basin_volumes_Å3": {"Ti": 9.7, "Se": 28.8}}, "ground_state": {"method": "r²SCAN", "program": "our DFT code", "energy_above_hull_meV_per_atom": 0, "magnetic_order": "none"}, "run_times": {"this_property": ["Our DFT code, r²SCAN single point with Bader charges (37 atoms, 245 k-points): 5.4 min on 16 vCPUs (AMD EPYC)."]}}